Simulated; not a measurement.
{"formula": "Ac3I2O10", "space_group": "I4/mmm", "property": "a calculation that gave no result", "of": {"calculation": "magnetocrystalline anisotropy", "settings": {"functional": "r2SCAN", "self-consistent": false}}, "method": {"name": "magnetocrystalline anisotropy, for the crystal as relaxed in r²SCAN", "program": "dft"}, "notes": ["The remaining notes are on the crystal's structure and ground state.", "Without a U, r²SCAN can turn an insulating oxide or halide with moments into a metal.", "r²SCAN can give a metal moments that are too large, or that the real one lacks, and can choose the wrong order."], "caution": "The crystal's structure or ground state is in some doubt; see the notes after the results.", "structure": {"cell": {"a": 5.729, "c": 13.961}, "sites": [["Ac", "2a", 0, 0, 0], ["Ac", "4d", 0, 0.5, 0.25], ["I", "4e", 0, 0, 0.3923], ["O", "4e", 0, 0, 0.2584], ["O", "16m", 0.2409, 0.2409, 0.3817]], "relaxed_in": "r²SCAN", "starting_structure": "a guess, made by putting other elements into another crystal's structure, and relaxing or resizing it with learned potentials"}, "ground_state": {"method": "r²SCAN", "program": "dft", "energy_above_hull_meV_per_atom": 0, "magnetic_order": "ferromagnetic", "kind_of_order_is_decided_in_this_method": false}, "notes_on_the_results": {"notes": ["The anisotropy is not settled, since the spins' response to spin–orbit coupling could not be solved.", "The remaining notes are on the crystal's structure and ground state.", "The crystal's relaxation began in space group C2/m with 15 atoms in the primitive cell, and ended within 0.03 Å of the higher symmetry of space group I4/mmm.", "The magnetic order is undecided, since no order with opposed spins was tried."]}, "run_times": {"this_calculation": ["r²SCAN single point with force-theorem magnetic anisotropy, stopped by an error (15 atoms, 180 k-points, spin-polarised): 3.8 min on 16 vCPUs (Intel Xeon)."]}}